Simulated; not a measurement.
{"formula": "EuPdAt4O12", "space_group": "C2", "property": "magnetic ground state among collinear orders", "method": {"name": "r²SCAN", "program": "dft", "known_error": "On compounds whose moments are Eu's in our tests, it told rightly whether a magnet has a net moment or is an antiferromagnet in 40 of 65, gave a net moment to 25 of the 51 antiferromagnets, and gave moments to all 6 that have no magnetic order."}, "notes": ["The moments are spins alone, and a site's is that within a sphere whose radius is about 0.4 of its atom's shortest bond.", "The values with spin–orbit coupling rest on a further run, with no atom moved and the spins started along c. All the others leave it out.", "The polarisation is averaged over about 0.1 eV.", "Eu's filled 4f levels lie too high, and can add states of one spin at the Fermi level, so the polarisation may be far too large.", "Nearly all the compounds of At from which the hull is built are copies of like elements' compounds, so a missing competing phase is likelier than usual.", "r²SCAN puts Eu's filled 4f levels too high, which narrows the gap of a compound of divalent Eu or closes it, and its volume can be 5% too small. Spin–orbit coupling, left out unless a result names it, is strong in At. In our r²SCAN tests it raised four astatides' formation energies by 0.2 eV per At atom, lowered KAtF₄'s by as much, and narrowed the astatides' gaps by up to 0.9 eV.", "Without a U, r²SCAN can turn an insulating oxide or halide with moments into a metal.", "r²SCAN can choose the wrong magnetic order in a metal."], "caution": "Some of these results are doubtful; see the notes after them.", "values": {"magnetic_order": "ferromagnetic", "kind_of_order_is_decided_in_this_method": false, "net_moment_μB_per_formula_unit": 6.75, "magnetisation_T": 0.3, "site_moments_μB": {"Eu": 6.51}, "spin_polarisation_at_fermi_level_percent": 77, "with_spin_orbit": {"sizes_of_spin_moments_μB": {"Eu": 6.37}, "net_spin_moment_μB_per_formula_unit": 6.54}, "without_it_on_the_same_k_points": {"sizes_of_spin_moments_μB": {"Eu": 6.51}, "net_spin_moment_μB_per_formula_unit": 6.75}, "list_of_orders": [{"order": "spins opposed in none of the Eu–Eu pairs at 5.49 Å, none at 7.09 Å and all at 7.84 Å", "energy_meV_per_magnetic_atom": -15.4}, {"order": "spins opposed in none of the Eu–Eu pairs at 5.49 Å, all at 7.09 Å and all at 7.84 Å", "energy_meV_per_magnetic_atom": -15.3}, {"order": "parallel spins", "energy_meV_per_magnetic_atom": 0}, {"order": "spins opposed in none of the Eu–Eu pairs at 5.49 Å, all at 7.09 Å and none at 7.84 Å", "energy_meV_per_magnetic_atom": 0.2}, {"order": "spins opposed in all of the Eu–Eu pairs at 5.49 Å, half at 7.09 Å and none at 7.84 Å", "energy_meV_per_magnetic_atom": 1.5}]}, "structure": {"cell": {"a": 13.074, "b": 5.488, "c": 7.838, "beta": 109.21}, "sites": [["Eu", "2a", 0, 0, 0], ["Pd", "2b", 0, 0.8265, 0.5], ["At", "4c", 0.1584, 0.5111, 0.3108], ["At", "4c", 0.1768, 0.5123, 0.8325], ["O", "4c", 0.0126, 0.3706, 0.2079], ["O", "4c", 0.0963, 0.83, 0.3475], ["O", "4c", 0.1213, 0.8372, 0.7325], ["O", "4c", 0.1582, 0.694, 0.0748], ["O", "4c", 0.1769, 0.3846, 0.5841], ["O", "4c", 0.1807, 0.1887, 0.1012]], "relaxed_in": "r²SCAN", "starting_structure": "a guess, made by putting other elements into another crystal's structure, with its cell estimated from like compounds, by learned potentials and a fit to DFT's volumes"}, "ground_state": {"method": "r²SCAN", "program": "dft", "energy_above_hull_meV_per_atom": 53}, "notes_on_the_results": {"notes": ["By their coarse meshes of k-points, the list's energies can be several meV off.", "The crystal's relaxation began in space group P1 with 18 atoms in the primitive cell, and ended within 0.03 Å of the higher symmetry of space group C2.", "The magnetic order is undecided, since the lowest states are too close to rank with confidence. One of them has opposed spins and no net moment, and the values are for another.", "This is the lowest state found from six collinear starts. The list's distances and energies, per Eu, are from rougher runs with fewer k-points, on the structure relaxed from parallel spins. With the two compared states relaxed and with the full k-points, the best other state lies within 0.1 meV per Eu of it. The list leaves out further states, from +1.8 up."]}}